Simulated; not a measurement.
{"series": "Thermal ALD from Co(EtCp)2 and SiH3Cl", "what_changes": "the film or its face", "about": "These values are gathered from the members' own records, and the series may have further members that aren't given here. A pair of members is compared in the methods that have both. The methods disagree on it if two put it in opposite orders, each by more than any stated margin, and it's otherwise too close to tell if one is within that margin. Signs are counted likewise. A percentage is null where the mean size is within the margin. Agreement between methods doesn't show that they're right.", "quantities": [{"quantity": "the lowest temperature at which the precursor by itself goes on depositing its metal, or a carbide, nitride, oxide or phosphide of it, in K", "methods_and_checks": ["Our own mean-field simulations of thermal ALD on one face of the film, every 25 °C from 50 to 650 °C, with rate constants from plane-wave DFT: rev-vdW-DF2's structures and vibrations, and each functional's single points. Doses are 10 Pa of the precursor for 2 s and 100 Pa of each co-reactant for 10 s. optB88-vdW is close kin to rev-vdW-DF2, and RPBE has no dispersion, which can give a molecule a false barrier to landing. The model has only the film's own surface and buries free carbon only where a quantity says so, so it can miss the decomposition that ends a real window. It assumes that by-products never return, so that an uphill cycle can run, that a dose of Si or B limits itself, and that just one layer of a compound film can react in a cycle, and mixes freely. It also assumes that H and a co-reactant's own species don't crowd the precursor's, though in DFT's layers they do. Many windows rest on that, so a note gives rev-vdW-DF2's value with shared crowding where it differs. Each cycle has its own list of steps, whose choice can change a carbon-bearing precursor's growth hundreds of times, and decide whether there is any. A full layer can jam, since a step's products need their whole size in it, which can give a false lack of growth. Growth can be very sensitive to those sizes: making one residue 7% smaller cut one cycle's a hundredfold, and giving fragments that differ only in H their own sizes, in place of one, moved some onsets by over 200 K, in several functionals alike. Growth counts as the film's where it's near its composition, the precursor doesn't go on depositing with its residues, and no one foreign solid stays favoured, with over one atom a nm² of its foreign elements on the face, through all the doses (in unlimited growth, the precursor's) of the last cycle, or of most of the last ones where they swing. One usually is after some dose, so a real film may be impure. Growth doesn't count as self-limited where a longer dose of the precursor, or of a co-reactant with Al or Zn, was found to raise the deposit steeply, to several layers. All four functionals put every checked deposition from a halide, a carbonyl or RuO4 too far uphill, by about half of its enthalpy's mean size, so a lack of growth, or etching, may be false even where they agree. This model missed our pass mark against published processes (70% of each outcome right, and temperatures within 50 K, better than guessing their median and 75% in order). So did an earlier version, whose cases guided its changes. It ran at its own doses, on flat faces, and is fitted to no case, but wasn't built blind to any. Growth counted, self-limited or not, at any temperature that the paper tried, unless one foreign solid stayed favoured. The figures are rev-vdW-DF2's. Its new cases are too few for a pass. Of 6 processes that grew the metal, it grew it in 3, but all of those are just old cases with one more dose. In 6 that grew an oxide or a nitride, it grew no metal, but nothing else either. For 7 precursors, its temperatures of decomposition were a mean 219 K from the published ones (42% of the absolute temperature; +162 K with its sign), or 120 K (23%; +40 K) if their carbon can become graphite, against 85 K for guessing their median. Many of the published ones are only upper bounds, and one is disputed. On the old cases, which are no test of the changes, it grew the metal in 19 of the 24 that did (RPBE in 4, and rev-vdW-DF2 in 2 if every adsorbate crowds every other), and wrongly in 3 of the 11 that didn't. It was off by 78 K (16%; +58 K) in 18 lowest reported temperatures of growth, against 47 K for guessing, and by 267 K (50%; +255 K) in 8 of decomposition, or 126 K (24%; +37 K) with graphite, against 86 K. Temperatures outside 50 to 650 °C count as those ends, and without graphite 9 of the 15 precursors didn't decompose below 650 °C. Most of the processes that grew the metal burn the ligands of Ru, Rh or Ir, and none confirms the model's growth from a chloride, or of a silicide or an aluminide. The model also missed our pass mark on published processes for Co, Cu, Ni, Pt, W and four nitrides, with no silicide or aluminide among them. They were listed beforehand, but the model was then changed after runs on closely related cycles, and a few weren't calculated. In rev-vdW-DF2 it grew the metal in 13 of 15 that did (7 if every adsorbate crowds every other, and 4 in RPBE), though two of those were only a Cu precursor's own decomposition. The count stayed at 13 until more of nitrogen's steps were added, which made it 14, but that came after these results had been seen, so the gain is no test. It grew the metal in just 2 of 12 more that had been set aside as poorer tests. It grew a conducting nitride in 2 of 10 that did, and only from 450 °C. Of 28 that gave an oxide, another nitride or nothing, it wrongly grew the conductor in 11 (4 with that crowding), and nothing in 14. With O₂ or O₃ as the only co-reactant, all 12 processes of Co, Cu, Ni and W really gave oxides, but it gave the metal in 7. It was off by a mean 122 K (23% of the absolute temperature; +89 K with its sign) in 11 lowest reported temperatures of growth, most of all on the nitrides, against 79 K for guessing their median. In 11 temperatures of decomposition, many only bounds and none on Cu or Ni, it was off by 264 K (51%; +264 K), or 135 K (26%; +84 K) with graphite, against 66 K. Those figures count as 650 °C the 2 that didn't grow below that, and the 7 that didn't decompose (1 with graphite)."], "members": [{"member": "CoSi₂(110)", "note": "No temperature can be given in rev-vdW-DF2, r²SCAN+rVV10 and RPBE. Any metal from the precursor by itself grows at this compound face's rates, though it would soon cover the face, so such growth may be false. The precursor's carbon has no sink in the model's main runs, so any that stays shuts the face, and limits the growth by assumption. A lack of deposition by the precursor alone, or a window's upper end, is therefore no sign that it's stable. In the other limit, if its carbon can also become graphite with no barrier, which may be too easy, the precursor alone first goes on depositing at 400 °C in rev-vdW-DF2. Only bare C atoms and chains become graphite, so any other fragments can jam the face, and delay that by over 100 K.", "optB88-vdW": 798.0}, {"member": "CoSi₂(111)", "note": "No temperature can be given in RPBE. With shared crowding, 698 K. Any metal from the precursor by itself grows at this compound face's rates, though it would soon cover the face, so such growth may be false. The precursor's carbon has no sink in the model's main runs, so any that stays shuts the face, and limits the growth by assumption. A lack of deposition by the precursor alone, or a window's upper end, is therefore no sign that it's stable. In the other limit, if its carbon can also become graphite with no barrier, which may be too easy, the precursor alone first goes on depositing at 350 °C in rev-vdW-DF2. Only bare C atoms and chains become graphite, so any other fragments can jam the face, and delay that by over 100 K.", "rev-vdW-DF2": 723.0, "r²SCAN+rVV10": 873.0, "optB88-vdW": 648.0}]}, {"quantity": "the lowest temperature at which one dose of the precursor by itself leaves a C atom a nm² in broken ligands, in K", "methods_and_checks": ["Our own mean-field simulations of thermal ALD on one face of the film, every 25 °C from 50 to 650 °C, with rate constants from plane-wave DFT: rev-vdW-DF2's structures and vibrations, and each functional's single points. Doses are 10 Pa of the precursor for 2 s and 100 Pa of each co-reactant for 10 s. optB88-vdW is close kin to rev-vdW-DF2, and RPBE has no dispersion, which can give a molecule a false barrier to landing. The model has only the film's own surface and buries free carbon only where a quantity says so, so it can miss the decomposition that ends a real window. It assumes that by-products never return, so that an uphill cycle can run, that a dose of Si or B limits itself, and that just one layer of a compound film can react in a cycle, and mixes freely. It also assumes that H and a co-reactant's own species don't crowd the precursor's, though in DFT's layers they do. Many windows rest on that, so a note gives rev-vdW-DF2's value with shared crowding where it differs. Each cycle has its own list of steps, whose choice can change a carbon-bearing precursor's growth hundreds of times, and decide whether there is any. A full layer can jam, since a step's products need their whole size in it, which can give a false lack of growth. Growth can be very sensitive to those sizes: making one residue 7% smaller cut one cycle's a hundredfold, and giving fragments that differ only in H their own sizes, in place of one, moved some onsets by over 200 K, in several functionals alike. Growth counts as the film's where it's near its composition, the precursor doesn't go on depositing with its residues, and no one foreign solid stays favoured, with over one atom a nm² of its foreign elements on the face, through all the doses (in unlimited growth, the precursor's) of the last cycle, or of most of the last ones where they swing. One usually is after some dose, so a real film may be impure. Growth doesn't count as self-limited where a longer dose of the precursor, or of a co-reactant with Al or Zn, was found to raise the deposit steeply, to several layers. All four functionals put every checked deposition from a halide, a carbonyl or RuO4 too far uphill, by about half of its enthalpy's mean size, so a lack of growth, or etching, may be false even where they agree. This model missed our pass mark against published processes (70% of each outcome right, and temperatures within 50 K, better than guessing their median and 75% in order). So did an earlier version, whose cases guided its changes. It ran at its own doses, on flat faces, and is fitted to no case, but wasn't built blind to any. Growth counted, self-limited or not, at any temperature that the paper tried, unless one foreign solid stayed favoured. The figures are rev-vdW-DF2's. Its new cases are too few for a pass. Of 6 processes that grew the metal, it grew it in 3, but all of those are just old cases with one more dose. In 6 that grew an oxide or a nitride, it grew no metal, but nothing else either. For 7 precursors, its temperatures of decomposition were a mean 219 K from the published ones (42% of the absolute temperature; +162 K with its sign), or 120 K (23%; +40 K) if their carbon can become graphite, against 85 K for guessing their median. Many of the published ones are only upper bounds, and one is disputed. On the old cases, which are no test of the changes, it grew the metal in 19 of the 24 that did (RPBE in 4, and rev-vdW-DF2 in 2 if every adsorbate crowds every other), and wrongly in 3 of the 11 that didn't. It was off by 78 K (16%; +58 K) in 18 lowest reported temperatures of growth, against 47 K for guessing, and by 267 K (50%; +255 K) in 8 of decomposition, or 126 K (24%; +37 K) with graphite, against 86 K. Temperatures outside 50 to 650 °C count as those ends, and without graphite 9 of the 15 precursors didn't decompose below 650 °C. Most of the processes that grew the metal burn the ligands of Ru, Rh or Ir, and none confirms the model's growth from a chloride, or of a silicide or an aluminide. The model also missed our pass mark on published processes for Co, Cu, Ni, Pt, W and four nitrides, with no silicide or aluminide among them. They were listed beforehand, but the model was then changed after runs on closely related cycles, and a few weren't calculated. In rev-vdW-DF2 it grew the metal in 13 of 15 that did (7 if every adsorbate crowds every other, and 4 in RPBE), though two of those were only a Cu precursor's own decomposition. The count stayed at 13 until more of nitrogen's steps were added, which made it 14, but that came after these results had been seen, so the gain is no test. It grew the metal in just 2 of 12 more that had been set aside as poorer tests. It grew a conducting nitride in 2 of 10 that did, and only from 450 °C. Of 28 that gave an oxide, another nitride or nothing, it wrongly grew the conductor in 11 (4 with that crowding), and nothing in 14. With O₂ or O₃ as the only co-reactant, all 12 processes of Co, Cu, Ni and W really gave oxides, but it gave the metal in 7. It was off by a mean 122 K (23% of the absolute temperature; +89 K with its sign) in 11 lowest reported temperatures of growth, most of all on the nitrides, against 79 K for guessing their median. In 11 temperatures of decomposition, many only bounds and none on Cu or Ni, it was off by 264 K (51%; +264 K), or 135 K (26%; +84 K) with graphite, against 66 K. Those figures count as 650 °C the 2 that didn't grow below that, and the 7 that didn't decompose (1 with graphite)."], "members": [{"member": "CoSi₂(110)", "note": "None up to 923 K in RPBE. Perhaps lower in rev-vdW-DF2, r²SCAN+rVV10 and optB88-vdW. Any metal from the precursor by itself grows at this compound face's rates, though it would soon cover the face, so such growth may be false. The precursor's carbon has no sink in the model's main runs, so any that stays shuts the face, and limits the growth by assumption. A lack of deposition by the precursor alone, or a window's upper end, is therefore no sign that it's stable. In the other limit, if its carbon can also become graphite with no barrier, which may be too easy, the precursor alone first goes on depositing at 400 °C in rev-vdW-DF2. Only bare C atoms and chains become graphite, so any other fragments can jam the face, and delay that by over 100 K.", "rev-vdW-DF2": 323.0, "r²SCAN+rVV10": 323.0, "optB88-vdW": 323.0}, {"member": "CoSi₂(111)", "note": "None up to 923 K in RPBE. Any metal from the precursor by itself grows at this compound face's rates, though it would soon cover the face, so such growth may be false. The precursor's carbon has no sink in the model's main runs, so any that stays shuts the face, and limits the growth by assumption. A lack of deposition by the precursor alone, or a window's upper end, is therefore no sign that it's stable. In the other limit, if its carbon can also become graphite with no barrier, which may be too easy, the precursor alone first goes on depositing at 350 °C in rev-vdW-DF2. Only bare C atoms and chains become graphite, so any other fragments can jam the face, and delay that by over 100 K.", "rev-vdW-DF2": 398.0, "r²SCAN+rVV10": 423.0, "optB88-vdW": 423.0}], "agreement": {"margin": 25.0, "all methods": {"on_each_member's_sign": {"agree": 2, "disagree": 0}, "on_each_pair's_order": {"agree": 1, "disagree": 0}}, "r²SCAN+rVV10 against rev-vdW-DF2": {"on_each_member's_sign": {"agree": 2, "disagree": 0}, "on_each_pair's_order": {"agree": 1, "disagree": 0}, "mean_difference": 12.5, "mean_absolute_difference_as_percent_of_the_mean_size": 3.5, "mean_absolute_difference_in_changes_between_members_as_percent_of_their_mean_size": 33.3}, "optB88-vdW against rev-vdW-DF2": {"on_each_member's_sign": {"agree": 2, "disagree": 0}, "on_each_pair's_order": {"agree": 1, "disagree": 0}, "mean_difference": 12.5, "mean_absolute_difference_as_percent_of_the_mean_size": 3.5, "mean_absolute_difference_in_changes_between_members_as_percent_of_their_mean_size": 33.3}}}, {"quantity": "the lowest temperature at which the precursor by itself goes on depositing if its carbon can also become graphite with no barrier, in K", "methods_and_checks": ["Our own mean-field simulations of thermal ALD on one face of the film, every 25 °C from 50 to 650 °C, with rate constants from plane-wave DFT: rev-vdW-DF2's structures and vibrations, and each functional's single points. Doses are 10 Pa of the precursor for 2 s and 100 Pa of each co-reactant for 10 s. optB88-vdW is close kin to rev-vdW-DF2, and RPBE has no dispersion, which can give a molecule a false barrier to landing. The model has only the film's own surface and buries free carbon only where a quantity says so, so it can miss the decomposition that ends a real window. It assumes that by-products never return, so that an uphill cycle can run, that a dose of Si or B limits itself, and that just one layer of a compound film can react in a cycle, and mixes freely. It also assumes that H and a co-reactant's own species don't crowd the precursor's, though in DFT's layers they do. Many windows rest on that, so a note gives rev-vdW-DF2's value with shared crowding where it differs. Each cycle has its own list of steps, whose choice can change a carbon-bearing precursor's growth hundreds of times, and decide whether there is any. A full layer can jam, since a step's products need their whole size in it, which can give a false lack of growth. Growth can be very sensitive to those sizes: making one residue 7% smaller cut one cycle's a hundredfold, and giving fragments that differ only in H their own sizes, in place of one, moved some onsets by over 200 K, in several functionals alike. Growth counts as the film's where it's near its composition, the precursor doesn't go on depositing with its residues, and no one foreign solid stays favoured, with over one atom a nm² of its foreign elements on the face, through all the doses (in unlimited growth, the precursor's) of the last cycle, or of most of the last ones where they swing. One usually is after some dose, so a real film may be impure. Growth doesn't count as self-limited where a longer dose of the precursor, or of a co-reactant with Al or Zn, was found to raise the deposit steeply, to several layers. All four functionals put every checked deposition from a halide, a carbonyl or RuO4 too far uphill, by about half of its enthalpy's mean size, so a lack of growth, or etching, may be false even where they agree. This model missed our pass mark against published processes (70% of each outcome right, and temperatures within 50 K, better than guessing their median and 75% in order). So did an earlier version, whose cases guided its changes. It ran at its own doses, on flat faces, and is fitted to no case, but wasn't built blind to any. Growth counted, self-limited or not, at any temperature that the paper tried, unless one foreign solid stayed favoured. The figures are rev-vdW-DF2's. Its new cases are too few for a pass. Of 6 processes that grew the metal, it grew it in 3, but all of those are just old cases with one more dose. In 6 that grew an oxide or a nitride, it grew no metal, but nothing else either. For 7 precursors, its temperatures of decomposition were a mean 219 K from the published ones (42% of the absolute temperature; +162 K with its sign), or 120 K (23%; +40 K) if their carbon can become graphite, against 85 K for guessing their median. Many of the published ones are only upper bounds, and one is disputed. On the old cases, which are no test of the changes, it grew the metal in 19 of the 24 that did (RPBE in 4, and rev-vdW-DF2 in 2 if every adsorbate crowds every other), and wrongly in 3 of the 11 that didn't. It was off by 78 K (16%; +58 K) in 18 lowest reported temperatures of growth, against 47 K for guessing, and by 267 K (50%; +255 K) in 8 of decomposition, or 126 K (24%; +37 K) with graphite, against 86 K. Temperatures outside 50 to 650 °C count as those ends, and without graphite 9 of the 15 precursors didn't decompose below 650 °C. Most of the processes that grew the metal burn the ligands of Ru, Rh or Ir, and none confirms the model's growth from a chloride, or of a silicide or an aluminide. The model also missed our pass mark on published processes for Co, Cu, Ni, Pt, W and four nitrides, with no silicide or aluminide among them. They were listed beforehand, but the model was then changed after runs on closely related cycles, and a few weren't calculated. In rev-vdW-DF2 it grew the metal in 13 of 15 that did (7 if every adsorbate crowds every other, and 4 in RPBE), though two of those were only a Cu precursor's own decomposition. The count stayed at 13 until more of nitrogen's steps were added, which made it 14, but that came after these results had been seen, so the gain is no test. It grew the metal in just 2 of 12 more that had been set aside as poorer tests. It grew a conducting nitride in 2 of 10 that did, and only from 450 °C. Of 28 that gave an oxide, another nitride or nothing, it wrongly grew the conductor in 11 (4 with that crowding), and nothing in 14. With O₂ or O₃ as the only co-reactant, all 12 processes of Co, Cu, Ni and W really gave oxides, but it gave the metal in 7. It was off by a mean 122 K (23% of the absolute temperature; +89 K with its sign) in 11 lowest reported temperatures of growth, most of all on the nitrides, against 79 K for guessing their median. In 11 temperatures of decomposition, many only bounds and none on Cu or Ni, it was off by 264 K (51%; +264 K), or 135 K (26%; +84 K) with graphite, against 66 K. Those figures count as 650 °C the 2 that didn't grow below that, and the 7 that didn't decompose (1 with graphite)."], "members": [{"member": "CoSi₂(110)", "note": "No temperature can be given in RPBE. With shared crowding, none. Any metal from the precursor by itself grows at this compound face's rates, though it would soon cover the face, so such growth may be false. The precursor's carbon has no sink in the model's main runs, so any that stays shuts the face, and limits the growth by assumption. A lack of deposition by the precursor alone, or a window's upper end, is therefore no sign that it's stable. In the other limit, if its carbon can also become graphite with no barrier, which may be too easy, the precursor alone first goes on depositing at 400 °C in rev-vdW-DF2. Only bare C atoms and chains become graphite, so any other fragments can jam the face, and delay that by over 100 K.", "rev-vdW-DF2": 673.0, "r²SCAN+rVV10": 648.0, "optB88-vdW": 698.0}, {"member": "CoSi₂(111)", "note": "No temperature can be given in RPBE. With shared crowding, none. Any metal from the precursor by itself grows at this compound face's rates, though it would soon cover the face, so such growth may be false. The precursor's carbon has no sink in the model's main runs, so any that stays shuts the face, and limits the growth by assumption. A lack of deposition by the precursor alone, or a window's upper end, is therefore no sign that it's stable. In the other limit, if its carbon can also become graphite with no barrier, which may be too easy, the precursor alone first goes on depositing at 350 °C in rev-vdW-DF2. Only bare C atoms and chains become graphite, so any other fragments can jam the face, and delay that by over 100 K.", "rev-vdW-DF2": 623.0, "r²SCAN+rVV10": 623.0, "optB88-vdW": 573.0}], "agreement": {"margin": 25.0, "all methods": {"on_each_member's_sign": {"agree": 2, "disagree": 0}, "on_each_pair's_order": {"agree": 0, "disagree": 0, "too_close_to_tell": 1}}, "r²SCAN+rVV10 against rev-vdW-DF2": {"on_each_member's_sign": {"agree": 2, "disagree": 0}, "on_each_pair's_order": {"agree": 0, "disagree": 0, "too_close_to_tell": 1}, "mean_difference": -12.5, "mean_absolute_difference_as_percent_of_the_mean_size": 1.9, "mean_absolute_difference_in_changes_between_members_as_percent_of_their_mean_size": 50.0}, "optB88-vdW against rev-vdW-DF2": {"on_each_member's_sign": {"agree": 2, "disagree": 0}, "on_each_pair's_order": {"agree": 1, "disagree": 0}, "mean_difference": -12.5, "mean_absolute_difference_as_percent_of_the_mean_size": 5.8, "mean_absolute_difference_in_changes_between_members_as_percent_of_their_mean_size": 150.0}}}, {"quantity": "the width of the film's window of self-limited growth up to 400 °C, in K (25 for each temperature in it)", "methods_and_checks": ["Our own mean-field simulations of thermal ALD on one face of the film, every 25 °C from 50 to 650 °C, with rate constants from plane-wave DFT: rev-vdW-DF2's structures and vibrations, and each functional's single points. Doses are 10 Pa of the precursor for 2 s and 100 Pa of each co-reactant for 10 s. optB88-vdW is close kin to rev-vdW-DF2, and RPBE has no dispersion, which can give a molecule a false barrier to landing. The model has only the film's own surface and buries free carbon only where a quantity says so, so it can miss the decomposition that ends a real window. It assumes that by-products never return, so that an uphill cycle can run, that a dose of Si or B limits itself, and that just one layer of a compound film can react in a cycle, and mixes freely. It also assumes that H and a co-reactant's own species don't crowd the precursor's, though in DFT's layers they do. Many windows rest on that, so a note gives rev-vdW-DF2's value with shared crowding where it differs. Each cycle has its own list of steps, whose choice can change a carbon-bearing precursor's growth hundreds of times, and decide whether there is any. A full layer can jam, since a step's products need their whole size in it, which can give a false lack of growth. Growth can be very sensitive to those sizes: making one residue 7% smaller cut one cycle's a hundredfold, and giving fragments that differ only in H their own sizes, in place of one, moved some onsets by over 200 K, in several functionals alike. Growth counts as the film's where it's near its composition, the precursor doesn't go on depositing with its residues, and no one foreign solid stays favoured, with over one atom a nm² of its foreign elements on the face, through all the doses (in unlimited growth, the precursor's) of the last cycle, or of most of the last ones where they swing. One usually is after some dose, so a real film may be impure. Growth doesn't count as self-limited where a longer dose of the precursor, or of a co-reactant with Al or Zn, was found to raise the deposit steeply, to several layers. All four functionals put every checked deposition from a halide, a carbonyl or RuO4 too far uphill, by about half of its enthalpy's mean size, so a lack of growth, or etching, may be false even where they agree. This model missed our pass mark against published processes (70% of each outcome right, and temperatures within 50 K, better than guessing their median and 75% in order). So did an earlier version, whose cases guided its changes. It ran at its own doses, on flat faces, and is fitted to no case, but wasn't built blind to any. Growth counted, self-limited or not, at any temperature that the paper tried, unless one foreign solid stayed favoured. The figures are rev-vdW-DF2's. Its new cases are too few for a pass. Of 6 processes that grew the metal, it grew it in 3, but all of those are just old cases with one more dose. In 6 that grew an oxide or a nitride, it grew no metal, but nothing else either. For 7 precursors, its temperatures of decomposition were a mean 219 K from the published ones (42% of the absolute temperature; +162 K with its sign), or 120 K (23%; +40 K) if their carbon can become graphite, against 85 K for guessing their median. Many of the published ones are only upper bounds, and one is disputed. On the old cases, which are no test of the changes, it grew the metal in 19 of the 24 that did (RPBE in 4, and rev-vdW-DF2 in 2 if every adsorbate crowds every other), and wrongly in 3 of the 11 that didn't. It was off by 78 K (16%; +58 K) in 18 lowest reported temperatures of growth, against 47 K for guessing, and by 267 K (50%; +255 K) in 8 of decomposition, or 126 K (24%; +37 K) with graphite, against 86 K. Temperatures outside 50 to 650 °C count as those ends, and without graphite 9 of the 15 precursors didn't decompose below 650 °C. Most of the processes that grew the metal burn the ligands of Ru, Rh or Ir, and none confirms the model's growth from a chloride, or of a silicide or an aluminide. The model also missed our pass mark on published processes for Co, Cu, Ni, Pt, W and four nitrides, with no silicide or aluminide among them. They were listed beforehand, but the model was then changed after runs on closely related cycles, and a few weren't calculated. In rev-vdW-DF2 it grew the metal in 13 of 15 that did (7 if every adsorbate crowds every other, and 4 in RPBE), though two of those were only a Cu precursor's own decomposition. The count stayed at 13 until more of nitrogen's steps were added, which made it 14, but that came after these results had been seen, so the gain is no test. It grew the metal in just 2 of 12 more that had been set aside as poorer tests. It grew a conducting nitride in 2 of 10 that did, and only from 450 °C. Of 28 that gave an oxide, another nitride or nothing, it wrongly grew the conductor in 11 (4 with that crowding), and nothing in 14. With O₂ or O₃ as the only co-reactant, all 12 processes of Co, Cu, Ni and W really gave oxides, but it gave the metal in 7. It was off by a mean 122 K (23% of the absolute temperature; +89 K with its sign) in 11 lowest reported temperatures of growth, most of all on the nitrides, against 79 K for guessing their median. In 11 temperatures of decomposition, many only bounds and none on Cu or Ni, it was off by 264 K (51%; +264 K), or 135 K (26%; +84 K) with graphite, against 66 K. Those figures count as 650 °C the 2 that didn't grow below that, and the 7 that didn't decompose (1 with graphite)."], "members": [{"member": "CoSi₂(110)", "note": "Any metal from the precursor by itself grows at this compound face's rates, though it would soon cover the face, so such growth may be false. The precursor's carbon has no sink in the model's main runs, so any that stays shuts the face, and limits the growth by assumption. A lack of deposition by the precursor alone, or a window's upper end, is therefore no sign that it's stable. In the other limit, if its carbon can also become graphite with no barrier, which may be too easy, the precursor alone first goes on depositing at 400 °C in rev-vdW-DF2. Only bare C atoms and chains become graphite, so any other fragments can jam the face, and delay that by over 100 K. Near or below the simulated amounts of SiCl*, DFT's layers rebuild the face or react, so their saturation is unsure, and a real face may go on reacting.", "rev-vdW-DF2": 0.0, "r²SCAN+rVV10": 0.0, "optB88-vdW": 0.0, "RPBE": 0.0}, {"member": "CoSi₂(111)", "note": "Any metal from the precursor by itself grows at this compound face's rates, though it would soon cover the face, so such growth may be false. The precursor's carbon has no sink in the model's main runs, so any that stays shuts the face, and limits the growth by assumption. A lack of deposition by the precursor alone, or a window's upper end, is therefore no sign that it's stable. In the other limit, if its carbon can also become graphite with no barrier, which may be too easy, the precursor alone first goes on depositing at 350 °C in rev-vdW-DF2. Only bare C atoms and chains become graphite, so any other fragments can jam the face, and delay that by over 100 K. ", "rev-vdW-DF2": 0.0, "r²SCAN+rVV10": 0.0, "optB88-vdW": 0.0, "RPBE": 0.0}], "agreement": {"margin": 25.0, "all methods but RPBE": {"on_each_member's_sign": {"agree": 0, "disagree": 0, "too_close_to_tell": 2}, "on_each_pair's_order": {"agree": 0, "disagree": 0, "too_close_to_tell": 1}}, "all methods": {"on_each_member's_sign": {"agree": 0, "disagree": 0, "too_close_to_tell": 2}, "on_each_pair's_order": {"agree": 0, "disagree": 0, "too_close_to_tell": 1}}, "r²SCAN+rVV10 against rev-vdW-DF2": {"on_each_member's_sign": {"agree": 0, "disagree": 0, "too_close_to_tell": 2}, "on_each_pair's_order": {"agree": 0, "disagree": 0, "too_close_to_tell": 1}, "mean_difference": 0.0, "mean_absolute_difference_as_percent_of_the_mean_size": null, "mean_absolute_difference_in_changes_between_members_as_percent_of_their_mean_size": null}, "optB88-vdW against rev-vdW-DF2": {"on_each_member's_sign": {"agree": 0, "disagree": 0, "too_close_to_tell": 2}, "on_each_pair's_order": {"agree": 0, "disagree": 0, "too_close_to_tell": 1}, "mean_difference": 0.0, "mean_absolute_difference_as_percent_of_the_mean_size": null, "mean_absolute_difference_in_changes_between_members_as_percent_of_their_mean_size": null}, "RPBE against rev-vdW-DF2": {"on_each_member's_sign": {"agree": 0, "disagree": 0, "too_close_to_tell": 2}, "on_each_pair's_order": {"agree": 0, "disagree": 0, "too_close_to_tell": 1}, "mean_difference": 0.0, "mean_absolute_difference_as_percent_of_the_mean_size": null, "mean_absolute_difference_in_changes_between_members_as_percent_of_their_mean_size": null}}}]}